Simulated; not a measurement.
{"property": "how strain changes a point defect's energies", "host": "monoclinic ZrO2", "formula": "ZrO2", "defect": "Nb on a site of Zr paired with a vacancy of Zr", "symbol": "Nb_Zr–v_Zr", "method": "Plane-wave PAW DFT, in a supercell of 144 sites with one k-point away from Γ, Gaussian smearing of 0.01 eV and no symmetry, at 0 K and without vibrations, dispersion or spin–orbit coupling. Each charge starts from its own lowest site, structure and spin, which a search of many sites, rebonded shapes and random moves had found in r²SCAN and HSE06, without strain and with an older build. HSE06 relaxed the atoms to 0.005 eV/Å without strain, and to 0.01 at each strain of the series. DD-r²SCAN and r²SCAN each moved the atoms again, without strain. Each method has its own lattice and elastic constants, and its cutoff's middle is 510 eV in HSE06, 570 eV in DD-r²SCAN and 570 eV in r²SCAN. DD-r²SCAN is a dielectric-dependent global hybrid on r²SCAN, whose 20.6% of exact exchange is the inverse of r²SCAN's optical permittivity. Each relaxed cell was searched for lower electronic states, with an open shell's net spin held. A strained one starts from the unstrained structure and magnetic order, so another form may come lower under strain. Dipoles come from the stress less the perfect supercell's, averaged over the defect's own symmetry. Charged formation energies have Kumagai and Oba's correction, with r²SCAN's static permittivity and its slope in the strain. Their dipoles take the band edge's own slope, in place of the program's estimated offset.", "known_error": "Against measurements, and as a share of their mean size, HSE06 missed the volumes of 12 dopants in Si, Ge, GaAs and diamond by 20% on average, the pressure shifts of 16 levels in Si, Ge, GaAs and InP by 19%, and the traceless dipoles of 6 defects in Si and diamond by 26%, with every clear sign right. Most of those levels' shifts are largely the band's own. No other host was checked, and so no oxide or nitride.", "definitions": "Strain and stress are positive in tension. The conventional cell's a lies along x and its b in the plane of x and y, and tensors are listed as xx, yy, zz, yz, xz and xy. The elastic dipole is minus the formation energy's slope in the strain, with the atoms' chemical potentials fixed. The relaxation volume is that energy's slope in the pressure, where 1 Å³ is 6.24 meV/GPa. It's the crystal's change of volume at a fixed number of sites. An atom's listed neighbours are only its nearest, and may leave out bonds that are over about a tenth longer. So these volumes and the series leave out the new site that a vacancy's atom may take elsewhere, which its formation volume and enthalpy would include. A charged defect's values depend on where its electrons go, and have the Fermi level tied to the valence band's top unless they name the conduction band. Where a strain splits either edge, dipoles and slopes take its mean, while the series takes the highest valence state and the lowest conduction one. Under biaxial strain the crystal is a film on the named plane with a free face, and under uniaxial stress a bar along the named direction with free sides, both by linear elasticity. The values hold only for the printed form and its copies under the host's symmetry. Any form on an unlike site or along an unlike bond wasn't strained, though it can lie close in energy and have slopes of the other sign.", "notes": ["By the search it can also take the charge 0 and +1, at which it wasn't strained.", "All the methods share a supercell and k-point that needn't have the host's symmetry. Where an unpaired electron has nearly equal orbitals to choose from, that can pick one or turn the dipole."], "host_crystal": {"space_group": "P2_1/c", "a_b_c_Å": {"HSE06": [5.15, 5.197, 5.323], "DD-r²SCAN": [5.135, 5.199, 5.305], "r²SCAN": [5.153, 5.225, 5.33]}, "β_in_HSE06_degrees": 99.6, "volume_per_atom_Å3": {"HSE06": 11.71, "DD-r²SCAN": 11.65, "r²SCAN": 11.8}, "bulk_modulus_GPa": {"HSE06": 203, "DD-r²SCAN": 185, "r²SCAN": 176}, "elastic_constants_in_HSE06_GPa": {"C11": 344, "C12": 177, "C13": 107, "C15": 45, "C22": 393, "C23": 170, "C25": -6, "C33": 293, "C35": 1, "C44": 87, "C46": -10, "C55": 92, "C66": 130}, "band_gap_eV": {"HSE06": 5.3, "DD-r²SCAN": 6.02, "r²SCAN": 4.15}, "gap_under_pressure_meV_per_GPa": {"HSE06": -3.6, "DD-r²SCAN": 1.9, "r²SCAN": 0.8}, "dipole_to_add_per_unit_charge_for_the_conduction_band_in_HSE06_eV": [0.1, 3.7, -3.5, 0.0, -2.1, 0.0]}, "states": [{"charge": -3, "net_spin_μB": 0, "structure_in_HSE06": {"point_group_within_0.1_Å": "1", "in_words": "One Nb has 3 O at 1.79 to 1.95 Å and 4 O at 2.27 to 2.40 Å, and lies 0.23 Å from a site of Zr, which in the perfect crystal has 7 neighbours at a mean 2.15 Å. A site of Zr, which in the perfect crystal has 7 neighbours at a mean 2.15 Å, is empty, with 2 O at 2.15 to 2.19 Å and 5 O at 2.37 to 2.50 Å from its middle.", "nearest_atoms_Å": ["Nb 1.14 -0.22 1.04", "O -0.26 0.90 1.09", "O 0.72 -0.87 -0.64", "O 0.14 -1.68 1.86", "O 0.05 1.86 -1.76", "O 2.42 1.31 -0.04", "O 2.01 1.24 2.55", "O 2.99 -1.33 0.20", "O -1.89 -1.37 -2.60", "O 2.43 -1.25 2.79", "O -2.85 1.45 0.12", "O -2.38 -1.46 0.25", "O -2.43 1.40 -2.83"]}, "Bader_charges_and_volumes_in_HSE06": "Nb +2.88 e and 9.3 Å³; the perfect host's O -1.36 e and 12.7 Å³; the perfect host's Zr +2.73 e and 9.8 Å³", "elastic_dipole_eV": {"HSE06": [12.1, 1.4, -5.6, -0.2, -1.5, -0.5], "DD-r²SCAN": [13.3, 0.3, -2.1, -0.1, -2.0, -0.6], "r²SCAN": [12.4, 0.0, -2.5, -0.2, -1.6, -0.5]}, "relaxation_volume_Å3": {"HSE06": 2.1, "DD-r²SCAN": 4.4, "r²SCAN": 4.0}, "relaxation_volume_with_the_Fermi_level_at_the_conduction_band_Å3": {"HSE06": 3.8, "DD-r²SCAN": 3.5, "r²SCAN": 3.7}, "slopes_of_the_formation_energy": {"meV_per_%_of_biaxial_strain": {"(0 0 1)": {"HSE06": -195, "DD-r²SCAN": -165, "r²SCAN": -155}}, "meV_per_%_of_strain_under_uniaxial_stress": {"[1 0 0]": {"HSE06": -131, "DD-r²SCAN": -144, "r²SCAN": -135}}}}, {"charge": -4, "net_spin_μB": 1, "structure_in_HSE06": {"point_group_within_0.04_Å": "1", "in_words": "One Nb has 1 O at 1.81 Å, 5 O at 2.08 to 2.24 Å and 1 O at 2.41 Å, and lies on a site of Zr, which in the perfect crystal has 7 neighbours at a mean 2.15 Å. A site of Zr, which in the perfect crystal has 7 neighbours at a mean 2.15 Å, is empty, with 2 O at 2.19 to 2.21 Å and 5 O at 2.36 to 2.47 Å from its middle. The host's other largest moves are O by 0.31 Å. The largest moments, in μB, are 0.78 on Nb.", "nearest_atoms_Å": ["Nb 1.42 -1.27 -0.24", "O -0.10 -0.33 -0.51", "O 0.33 -2.87 0.54", "O 0.69 -2.10 -2.08", "O 2.18 0.14 1.26", "O 0.43 2.43 0.57", "O 3.05 -2.43 -1.16", "O 2.61 0.24 -1.38", "O -0.69 0.58 2.39", "O -2.17 2.88 -1.32", "O 2.67 -2.40 1.48", "O -2.67 2.97 1.53", "O -2.65 0.10 -1.53", "O -3.21 0.03 1.39"]}, "Bader_charges_and_volumes_in_HSE06": "Nb +2.48 e and 10.7 Å³", "elastic_dipole_eV": {"HSE06": [19.5, 7.1, -1.4, 0.3, -1.2, -0.5], "DD-r²SCAN": [21.2, 6.2, 3.2, 0.3, -1.7, -0.3], "r²SCAN": [19.7, 5.3, 2.3, 0.3, -1.6, -0.3]}, "relaxation_volume_Å3": {"HSE06": 6.6, "DD-r²SCAN": 9.9, "r²SCAN": 9.3}, "relaxation_volume_with_the_Fermi_level_at_the_conduction_band_Å3": {"HSE06": 8.9, "DD-r²SCAN": 8.7, "r²SCAN": 8.9}, "slopes_of_the_formation_energy": {"meV_per_%_of_biaxial_strain": {"(0 0 1)": {"HSE06": -285, "DD-r²SCAN": -248, "r²SCAN": -232}}, "meV_per_%_of_strain_under_uniaxial_stress": {"[1 0 0]": {"HSE06": -175, "DD-r²SCAN": -193, "r²SCAN": -182}}}}], "levels": [{"transition": "(-3/-4)", "notes": ["These charges' lowest forms are different centres, on unlike sites, along unlike axes or with their parts exchanged. So this level and its shifts hold only if the defect can move from one to the other."], "above_the_valence_band_eV": {"HSE06": 4.71, "DD-r²SCAN": 5.05, "r²SCAN": 4.04}, "growth_of_its_distance_from_the_valence_band_meV_per_GPa": {"HSE06": 28, "DD-r²SCAN": 34, "r²SCAN": 33}, "growth_of_its_distance_from_the_conduction_band_meV_per_GPa": {"HSE06": -31, "DD-r²SCAN": -32, "r²SCAN": -32}}], "agreement_of_the_methods": "Each of the defect's volumes and slopes has 3 methods. Of the 10 that aren't close to zero, they agree on every sign, and their range is a median 14% of the largest size. They agree on the order of the charges' volumes.", "series_in_HSE06": {"hydrostatic_pressure": {"volume_change_%": [-1.5, 0.0, 1.5], "pressure_GPa": [2.91, 0.0, -3.05], "band_gap_eV": [5.294, 5.296, 5.311], "charge_-3": {"change_in_formation_energy_meV": [61, 0, -36], "mean_distance_from_Nb_to_its_3_nearest_O_Å": [1.862, 1.861, 1.86], "mean_distance_from_an_empty_site_of_Zr_to_its_neighbours_Å": [2.332, 2.352, 2.375]}, "charge_-4": {"change_in_formation_energy_meV": [145, 0, -108], "mean_distance_from_Nb_to_its_1_nearest_O_Å": [1.808, 1.806, 1.805], "mean_distance_from_an_empty_site_of_Zr_to_its_neighbours_Å": [2.344, 2.363, 2.386]}, "(-3/-4)_between_different_centres_above_the_valence_band_eV": [4.795, 4.712, 4.639]}, "biaxial_strain_on_(0 0 1)": {"strain_%": [-2.0, -1.0, 0.0, 1.0, 2.0], "stress_GPa": [-8.19, -4.09, 0.0, 3.97, 7.74], "volume_change_per_unit_strain": 1.05, "band_gap_eV": [5.553, 5.396, 5.296, 5.226, 5.17], "rise_of_the_valence_top_beyond_its_mean_slope_meV": [-42, -12, 0, -10, -36], "charge_-3": {"change_in_formation_energy_meV": [369, 194, 0, -187, -375], "mean_distance_from_Nb_to_its_3_nearest_O_Å": [1.847, 1.855, 1.861, 1.865, 1.868], "mean_distance_from_an_empty_site_of_Zr_to_its_neighbours_Å": [2.302, 2.329, 2.352, 2.374, 2.396]}, "charge_-4": {"change_in_formation_energy_meV": [590, 296, 0, -266, -516], "mean_distance_from_Nb_to_its_1_nearest_O_Å": [1.799, 1.801, 1.806, 1.813, 1.822], "mean_distance_from_an_empty_site_of_Zr_to_its_neighbours_Å": [2.321, 2.341, 2.363, 2.384, 2.407]}, "(-3/-4)_between_different_centres_above_the_valence_band_eV": [4.932, 4.813, 4.712, 4.633, 4.571]}, "uniaxial_stress_along_[1 0 0]": {"strain_%": [-1.0, 0.0, 1.0], "stress_GPa": [-2.3, 0.0, 2.43], "volume_change_per_unit_strain": 0.47, "band_gap_eV": [5.296, 5.296, 5.285], "charge_-3": {"change_in_formation_energy_meV": [130, 0, -138], "mean_distance_from_Nb_to_its_3_nearest_O_Å": [1.861, 1.861, 1.86], "mean_distance_from_an_empty_site_of_Zr_to_its_neighbours_Å": [2.347, 2.352, 2.358]}, "charge_-4": {"change_in_formation_energy_meV": [168, 0, -178], "mean_distance_from_Nb_to_its_1_nearest_O_Å": [1.805, 1.806, 1.808], "mean_distance_from_an_empty_site_of_Zr_to_its_neighbours_Å": [2.359, 2.363, 2.368]}, "(-3/-4)_between_different_centres_above_the_valence_band_eV": [4.75, 4.712, 4.671]}}, "run_times": ["HSE06 relaxation and search for lower states of the perfect supercell, in the DFT code (144 atoms): 37 s on one H200.", "HSE06 relaxation and search for lower states, in the DFT code, 2 runs (143 atoms): 36 to 38 s each on one H100.", "HSE06 relaxations and searches for lower states under strain of the perfect supercell, in the DFT code, 2 runs (144 atoms): 54 to 107 s each on one H100.", "HSE06 relaxations and searches for lower states under strain of the perfect supercell, in the DFT code (144 atoms): 51 s on one H200.", "HSE06 relaxations and searches for lower states under strain, in the DFT code, 2 runs (143 atoms): 219 to 250 s each on one H100.", "DD-r²SCAN relaxation and search for lower states of the perfect supercell, in the DFT code (144 atoms): 49 s on one H200.", "DD-r²SCAN relaxation and search for lower states, in the DFT code, 2 runs (143 atoms): 53 to 59 s each on one H100.", "r²SCAN relaxation and search for lower states of the perfect supercell, in the DFT code (144 atoms): 147 s on 8 vCPUs (AMD EPYC).", "r²SCAN relaxation and search for lower states, in the DFT code, 2 runs (143 atoms): 267 to 368 s each on 8 vCPUs (AMD EPYC 9755)."]}